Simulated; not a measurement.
{"formula": "K3ReO5", "space_group": "P3_121", "property": "orbital make-up of the electronic states", "method": {"name": "r²SCAN, with Löwdin's projections of the states", "program": "our DFT code", "known_error": "In our tests on 61 crystals, our DFT code and VASP agreed within 0.05 eV on a centre and 1 point on a share nine times in ten, but another choice of orbitals often changes a share by 10 to 60% of itself, and typically moves a centre by 0.1 eV, or by 0.3 for an early metal's d and 0.7 for a metal's p."}, "notes": ["Our DFT code projects the states on free atoms' orbitals, made orthogonal by Löwdin's method, and our own script averages over energy, so counts and shares are approximate.", "A shell's centre is the mean energy of the middle 80% of its filled states, over all its element's atoms, and its marks are the means around their 10% and 90% points. Its count includes its share of the bonds, so a formally empty shell has one too.", "What a shell has below the lowest energy that is counted, as in the 2s bands of N, O and F, is left out, so its count can be short.", "Energies are from the valence-band top, and states are counted down to −12 eV, or −17 for K 3p. A shell may have gaps between its marks, so its centre is a mean and needn't be a level. Weight in a distant band can pull a mark far out, and the centre too.", "The shares of the highest filled and the lowest empty state are means over any states that are degenerate with them. Those within 0.3 eV can differ, since a flatter band nearby can outweigh that state.", "The rest of the states lies in shells that aren't named, such as most elements' outer s, or in no orbital, as between the atoms. Most metals' empty p shells aren't projected on, so their neighbours' counts and shares take in part of that weight.", "These states are calculated without spin–orbit coupling, which would split Re 5d.", "The remaining notes are on the crystal's structure and ground state.", "The gap in r²SCAN is typically 20 to 30% too narrow, by our tests."], "values": {"filled_shells": {"K 3p": {"electrons_per_atom": 6.0, "centre_eV": -11.69, "lower_mark_eV": -11.9, "upper_mark_eV": -11.5}, "Re 5d": {"electrons_per_atom": 3.9, "centre_eV": -4.51, "lower_mark_eV": -4.7, "upper_mark_eV": -4.4}, "O 2p": {"electrons_per_atom": 4.9, "centre_eV": -1.93, "lower_mark_eV": -4.6, "upper_mark_eV": -0.1}}, "shares_within_0.3_eV_of_the_valence_band_top_percent": {"O 2p": 97, "Re 5d": 1, "the rest": 2}, "shares_within_0.3_eV_of_the_conduction_band_bottom_percent": {"Re 5d": 51, "O 2p": 41, "the rest": 9}, "shares_of_the_highest_filled_state_percent": {"O 2p": 98, "Re 5d": 1, "the rest": 1}, "shares_of_the_lowest_empty_state_percent": {"Re 5d": 51, "O 2p": 36, "the rest": 13}}, "structure": {"cell": {"a": 6.085, "c": 14.534}, "sites": [["K", "3a", 0.2818, 0, "1/3"], ["K", "6c", 0.0757, 0.3699, 0.9169], ["Re", "3b", 0.3816, 0, "5/6"], ["O", "3b", 0.6765, 0, "5/6"], ["O", "6c", 0.1573, 0.8465, 0.9244], ["O", "6c", 0.2284, 0.7009, 0.767]], "relaxed_in": "r²SCAN", "starting_structure": "a guess, made by putting other elements into another crystal's structure, and relaxing or resizing it with learned potentials"}, "ground_state": {"method": "r²SCAN", "program": "our DFT code", "energy_above_hull_meV_per_atom": 0, "magnetic_order": "none"}, "notes_on_the_results": {"notes": ["The highest energy at which K 3p holds most of the states is −11.50 eV, and the next band begins 6.70 eV above that."]}, "run_times": {"this_property": ["Our DFT code, r²SCAN single point with density of states (27 atoms, 75 k-points, 484-point k-mesh for the density of states): 1.8 min on 16 vCPUs (Intel Xeon)."]}}